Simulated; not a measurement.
{"material": "P4/mbm Nb₃B₂(100) on R-3m Ba₃Nb₂O₈(01-12)", "family": "metals on semiconductors and insulators", "design": {"substrate": "Ba3Nb2O8", "film": "Nb3B2", "fit": 1}, "method": "One abrupt interface between two stoichiometric slabs in vacuum, at 0 K, with the film strained to the substrate. Indices are on the axes of each space group's standard setting. Each crystal was relaxed beforehand in r²SCAN+rVV10 in VASP. The learned potential PET-MAD ranked its faces and endings, and with D3 chose the arrangement, and but for magnetic metals and some other magnets set the film's thinning and inner displacements and each slab's far face, which DFT holds as they are. r²SCAN+rVV10 in our DFT code (PAW, 480 eV, dipole correction) relaxed up to 6 Å on each side of the interface, and the same atoms of each slab alone, for up to three pairs of endings. The values are those of the pair with the highest work of separation less the cost of its two cuts, which is the potential's less what the bare slabs gain in DFT. Band edges are those of the unstrained bulk crystals in HSE06, plus any spin–orbit shift from r²SCAN in VASP, lined up by the atoms' potentials in each slab's middle, and followed to the interface along any field there.", "check_against_measurements": {"summary": "The barriers were compared with published measurements on 249 pairs, whatever face was measured and with a pair's two barriers related by its measured gap, and were 0.45 eV off for electrons and 0.53 for holes (root mean square), with the largest misses on wide gaps. Their differences between two substrates under one metal beat predicting none, though for electrons only narrowly without the gaps of over 5 eV, but those between two metals on one substrate didn't: they were 0.44 eV off against 0.38, though 70% of those measured at 0.2 eV or more had the right sign. The works were compared with those of 62 pairs, mostly from liquid drops on ceramics or glass and then raised by 28% (the median by which the solid metals' calculated surface energies exceed their liquids' measured surface tensions), and were 0.76 J/m² too high on average, most of all on nitrides, SiC and diamond, and their differences were worse than predicting none (1.04 against 0.54 J/m²). The dipole is unchecked. Where two metals' barriers were calculated to differ by 0.65 eV or more, the measured difference was typically a third of that, so a ranking of metals is the calculation's, and may not hold in real contacts. The 25 electron barriers that were calculated at 0.6 eV or less, with 1.5 eV or more for holes, were 0.5 eV too low on average. About a fifth of the library was added after this comparison: most of its magnets, ordered alloys and semimetals, every crystal of over 24 atoms, and those with Pr, Nd or a noble gas. Eleven electron barriers with those metals, seven of them Cr's, were then 0.77 eV off, or 0.43 without Cr on BN, which was 2.2 eV too low. Three more were stopped unfinished.", "properties": {"electron barrier": {"bar": "missed, with an error in a change of substrate of 0.63 eV, against a bar of 0.40 and 1.31 for predicting no change", "least_change_taken_as_resolved": "0.65 eV"}, "hole barrier": {"bar": "missed, with an error in a change of substrate of 0.80 eV, against a bar of 0.40 and 1.71 for predicting no change", "least_change_taken_as_resolved": "0.8 eV"}}, "failed": {"a barrier's change between two metals on one substrate": "an error of 0.44 eV, against a bar of 0.40 and 0.38 for predicting no change", "work of separation": "an error in a change of 1.04 J/m², against a bar of 0.45 and 0.54 for predicting no change"}}, "known_limit": "Against measurements of liquid metals on crystals with a gap, this method's works of separation did worse than predicting no change. They are those of ideal, clean faces, and can be many times the measured ones, above all on diamond, SiC and nitrides. Our DFT code often warns that a k-mesh, which is shifted off Γ, lacks the crystal's symmetry. For 107 bulk crystals with that warning, the HSE06 gaps were within 0.1 eV of VASP's. Its effect on the slabs is untested.", "warnings": ["Nothing tests how far the two crystals would react in time, or whether this interface could be grown. Other faces, endings or oxygen contents can give very different values."], "substrate": {"formula": "Ba3Nb2O8", "space_group": "R-3m", "lattice_lengths_A": [6.006, 6.006, 21.349], "face": "(01-12)", "cells_in_the_ending": 1, "outer_planes_before_relaxing": "O, BaO at 0.4 Å, Nb at 1.3 Å, BaO₂ at 2.1 Å", "on_the_relaxed_bare_face": "each element's outermost atom lies at a depth of 0.0 Å for O, 0.6 Å for Ba and 1.4 Å for Nb", "hse06_gap_eV": 6.19, "r2scan_rvv10_gap_without_spin_orbit_coupling_eV": 5.24, "spin_orbit_coupling_included": true, "bare_ionisation_energy_eV": 6.84, "bare_electron_affinity_eV": 0.65}, "film": {"formula": "Nb3B2", "space_group": "P4/mbm", "lattice_lengths_A": [6.195, 6.195, 3.289], "face": "(100)", "cells_in_the_ending": 1, "outer_planes_before_relaxing": "Nb, B at 0.5 Å, Nb at 1.1 Å, B at 1.8 Å", "on_the_relaxed_bare_face": "each element's outermost atom lies at a depth of 0.0 Å for Nb and 0.5 Å for B", "note": "The lattice lengths are the unstrained crystal's, and the bare levels the strained film's.", "bare_work_function_eV": 3.97}, "fit": "5 cells of Nb₃B₂(100) on 2 of Ba₃Nb₂O₈(01-12), with [010] along [2-1-10], in 95.1 Å² and 204 atoms; the film is strained by −3.0% and −3.7% in the plane and +1.8% along its normal", "values": {"electron_barrier_eV": 1.65, "hole_barrier_eV": 4.54, "work_of_separation_J_per_m2": 1.59, "shortest_distance_across_A": 2.02, "interface_dipole_eV": 1.66}, "standard_errors": {"work_of_separation_J_per_m2": 0.12, "interface_dipole_eV": 0.27, "shortest_distance_across_A": 0.03}, "definitions": {"electron_barrier_eV": "The substrate's conduction edge less the Fermi level.", "hole_barrier_eV": "The Fermi level less the substrate's valence edge.", "work_of_separation_J_per_m2": "The energy to part the interface into two relaxed slabs, with the film still strained.", "shortest_distance_across_A": "The shortest distance between an atom of the substrate and one of the film.", "interface_dipole_eV": "How far joining raises the film's levels against the substrate's, from where a common vacuum level puts them.", "standard_errors": "Rough allowances for tied endings, a field in a slab, charge in r²SCAN's bands or a semimetal's gap on the k-mesh. They aren't statistical, and leave out the method's own error."}, "search": ["the learned potential PET-MAD, with D3's dispersion, relaxed 30 placings of 3 pairs of endings, and has a work of separation of 1.58 J/m² for this one", "Ba₃Nb₂O₈ ends, before relaxing and in one cell of its face, in O, BaO at 0.4 Å, Nb at 1.3 Å, BaO₂ at 2.1 Å", "Nb₃B₂ ends, before relaxing and in one cell of its face, in Nb, B at 0.5 Å, Nb at 1.1 Å, B at 1.8 Å"], "other_endings": ["in the same DFT with Nb₃B₂ ending in Nb, B at 0.7 Å, Nb at 1.1 Å, Nb at 2.0 Å, which ranks 0.08 J/m² behind: electron barrier 1.64 eV, hole barrier 4.55 eV, dipole +1.11 eV and work of separation 1.84 J/m², with a bare work function of 3.41 eV for Nb₃B₂ and Nb–O nearest across (its joined cell's furthest atom, of O, moved 0.55 Å)", "in the same DFT with Nb₃B₂ ending in B, Nb at 0.5 Å, Nb at 1.3 Å, B at 1.8 Å, which ranks 0.46 J/m² behind: electron barrier 1.89 eV, hole barrier 4.30 eV, dipole +1.98 eV and work of separation 1.46 J/m², with a bare work function of 4.53 eV for Nb₃B₂ and Nb–O nearest across (its joined cell's furthest atom, of O, moved 0.82 Å)", "another pair of endings ties with the first, in this ranking or in the potential's alone, so its values could have come first"], "bonding": "shortest distance across 2.02 Å (Nb–O, the film's atom first); contacts within 1.17 times their covalent radii and 0.7 Å of both atoms' shortest: Nb–O 6.3 per nm² at 2.02–2.36 Å, Nb–Nb 1.1 per nm² at 2.87 Å, B–Ba 2.1 per nm² at 2.98–3.04 Å, Nb–Ba 2.1 per nm² at 3.37–3.46 Å", "structure": {"cell_A": [[6.006, 0.0, 0.0], [0.0, 15.832, 0.0], [0.0, 0.0, 44.8]], "symbols": "O Ba O Nb O O Ba O O Nb O Ba O O Ba O Nb O O Ba O O Nb O Ba O O Ba O Nb O O Ba O O Nb O Ba O O Ba O Nb O O Ba O O Nb O Ba O O Ba O Nb O O Ba O O Nb O Ba O O Ba O Nb O O Ba O O Nb O Ba O O Ba O Nb O O Ba O O Nb O Ba O O Ba O Nb O O Ba O O Nb O Ba O Nb B Nb B Nb Nb B Nb B Nb Nb B Nb B Nb Nb B Nb B Nb Nb B Nb B Nb Nb B Nb B Nb Nb B Nb B Nb Nb B Nb B Nb Nb B Nb B Nb Nb B Nb B Nb Nb B Nb B Nb Nb B Nb B Nb Nb B Nb B Nb Nb B Nb B Nb Nb B Nb B Nb Nb B Nb B Nb Nb B Nb B Nb Nb B Nb B Nb Nb B Nb B Nb Nb B Nb B Nb", "substrate_atoms": 104, "positions_from_the_learned_potential_A": [[5.46, 5.89, 6.62], [3.14, 4.95, 7.2], [5.46, 0.85, 7.59], [5.96, 7.05, 7.96], [1.66, 3.4, 8.79], [4.47, 3.59, 8.92], [3.26, 1.13, 9.07], [4.79, 6.67, 9.37], [1.79, 6.82, 8.43], [0.08, 3.26, 9.77], [5.94, 1.65, 10.67], [3.02, 5.16, 10.82], [0.24, 4.55, 11.09], [2.93, 7.82, 11.42], [6.0, 7.22, 11.78], [3.04, 2.88, 11.98], [3.0, 1.22, 12.75], [4.51, 5.68, 13.46], [1.5, 5.68, 13.46], [0.0, 3.36, 13.63], [1.5, 1.04, 13.8], [4.51, 1.04, 13.8], [3.0, 5.5, 14.51], [3.0, 3.85, 15.32], [6.01, 7.45, 15.49], [3.0, 6.83, 15.81], [0.0, 2.17, 16.13], [3.0, 1.55, 16.44], [6.01, 5.15, 16.62], [0.0, 3.49, 17.42], [1.51, 0.05, 18.13], [4.5, 0.05, 18.13], [3.0, 5.64, 18.31], [4.5, 3.31, 18.48], [1.51, 3.31, 18.48], [0.0, 7.78, 19.19], [0.01, 6.15, 20.03], [3.01, 1.78, 20.15], [5.95, 1.19, 20.49], [3.06, 4.51, 20.85], [6.0, 3.83, 21.06], [2.92, 7.49, 21.54], [3.02, 5.77, 22.21], [4.56, 2.04, 23.09], [1.59, 2.27, 22.74], [0.23, 15.75, 22.86], [1.42, 5.58, 23.13], [4.65, 5.65, 23.08], [2.94, 2.02, 23.97], [2.42, 0.27, 24.55], [5.9, 4.0, 24.64], [2.86, 3.75, 24.75], [5.46, 13.81, 6.62], [3.14, 12.86, 7.2], [5.46, 8.77, 7.59], [5.96, 14.97, 7.96], [1.66, 11.31, 8.79], [4.47, 11.51, 8.92], [3.26, 9.05, 9.07], [4.79, 14.59, 9.37], [1.79, 14.74, 8.43], [0.08, 11.17, 9.77], [5.94, 9.57, 10.67], [3.02, 13.07, 10.82], [0.24, 12.46, 11.09], [2.93, 15.74, 11.42], [6.0, 15.13, 11.78], [3.04, 10.8, 11.98], [3.0, 9.13, 12.75], [4.51, 13.6, 13.46], [1.5, 13.6, 13.46], [0.0, 11.28, 13.63], [1.5, 8.95, 13.8], [4.51, 8.95, 13.8], [3.0, 13.42, 14.51], [3.0, 11.77, 15.32], [6.01, 15.37, 15.49], [3.0, 14.74, 15.81], [0.0, 10.09, 16.13], [3.0, 9.46, 16.44], [6.01, 13.06, 16.62], [0.0, 11.41, 17.42], [1.51, 7.96, 18.13], [4.5, 7.96, 18.13], [3.0, 13.55, 18.31], [4.5, 11.23, 18.48], [1.51, 11.23, 18.48], [0.0, 15.7, 19.19], [5.97, 14.04, 20.0], [3.0, 9.69, 20.13], [5.99, 9.1, 20.51], [3.1, 12.3, 20.83], [0.03, 11.75, 21.08], [2.77, 15.27, 21.25], [3.03, 13.65, 22.09], [4.79, 10.13, 23.24], [1.76, 10.12, 22.93], [0.17, 7.83, 22.85], [1.49, 13.34, 23.06], [4.64, 13.59, 23.0], [3.16, 9.93, 24.08], [3.03, 8.31, 25.18], [5.95, 12.14, 24.69], [3.2, 11.43, 25.35], [5.42, 13.0, 38.18], [3.95, 11.41, 37.65], [1.53, 11.41, 37.35], [5.23, 11.42, 36.46], [3.43, 13.0, 36.02], [0.45, 13.0, 35.16], [2.16, 11.42, 34.69], [4.53, 11.41, 34.04], [0.88, 11.42, 33.39], [2.6, 13.0, 32.93], [5.6, 13.0, 32.03], [3.88, 11.42, 31.57], [1.52, 11.42, 30.93], [5.15, 11.42, 30.26], [3.45, 13.0, 29.79], [0.42, 13.01, 28.93], [2.19, 11.42, 28.54], [4.51, 11.38, 27.7], [0.91, 11.4, 27.39], [2.52, 12.91, 26.79], [5.42, 0.33, 38.18], [3.95, 14.58, 37.65], [1.53, 14.58, 37.35], [5.23, 14.58, 36.46], [3.43, 0.33, 36.02], [0.45, 0.33, 35.16], [2.16, 14.58, 34.69], [4.53, 14.58, 34.04], [0.88, 14.58, 33.39], [2.6, 0.33, 32.93], [5.6, 0.33, 32.03], [3.88, 14.59, 31.55], [1.52, 14.59, 30.9], [5.16, 14.59, 30.25], [3.45, 0.33, 29.76], [0.44, 0.33, 28.89], [2.21, 14.58, 28.43], [4.54, 14.58, 27.6], [0.92, 14.53, 27.24], [2.4, 0.32, 26.6], [5.42, 3.5, 38.18], [3.95, 1.92, 37.65], [1.53, 1.91, 37.35], [5.23, 1.92, 36.46], [3.43, 3.5, 36.02], [0.45, 3.5, 35.16], [2.16, 1.92, 34.69], [4.53, 1.92, 34.04], [0.88, 1.92, 33.39], [2.6, 3.5, 32.93], [5.6, 3.5, 32.03], [3.88, 1.91, 31.55], [1.53, 1.91, 30.9], [5.17, 1.92, 30.25], [3.46, 3.5, 29.78], [0.44, 3.5, 28.9], [2.22, 1.91, 28.43], [4.55, 1.88, 27.58], [0.94, 1.95, 27.25], [2.56, 3.54, 26.74], [5.42, 6.66, 38.18], [3.95, 5.08, 37.65], [1.53, 5.08, 37.35], [5.23, 5.08, 36.46], [3.43, 6.67, 36.02], [0.45, 6.67, 35.16], [2.16, 5.08, 34.69], [4.53, 5.08, 34.04], [0.88, 5.08, 33.39], [2.6, 6.66, 32.93], [5.6, 6.67, 32.03], [3.88, 5.08, 31.56], [1.53, 5.07, 30.91], [5.16, 5.08, 30.26], [3.45, 6.67, 29.79], [0.44, 6.67, 28.94], [2.21, 5.1, 28.47], [4.54, 5.14, 27.7], [0.95, 5.1, 27.28], [2.41, 6.77, 26.7], [5.42, 9.83, 38.18], [3.95, 8.25, 37.65], [1.53, 8.25, 37.35], [5.23, 8.25, 36.46], [3.43, 9.83, 36.02], [0.45, 9.83, 35.16], [2.16, 8.25, 34.69], [4.53, 8.25, 34.04], [0.88, 8.25, 33.39], [2.6, 9.83, 32.93], [5.6, 9.83, 32.03], [3.88, 8.25, 31.57], [1.52, 8.24, 30.93], [5.16, 8.25, 30.27], [3.45, 9.83, 29.8], [0.42, 9.82, 28.97], [2.21, 8.24, 28.51], [4.53, 8.25, 27.59], [0.9, 8.25, 27.36], [2.42, 9.83, 26.79]], "relaxed_positions_A": [[5.46, 5.89, 6.62], [3.14, 4.95, 7.2], [5.46, 0.85, 7.59], [5.96, 7.05, 7.96], [1.66, 3.4, 8.79], [4.47, 3.59, 8.92], [3.26, 1.13, 9.07], [4.79, 6.67, 9.37], [1.79, 6.82, 8.43], [0.08, 3.26, 9.77], [5.94, 1.65, 10.67], [3.02, 5.16, 10.82], [0.24, 4.55, 11.09], [2.93, 7.82, 11.42], [6.0, 7.22, 11.78], [3.04, 2.88, 11.98], [3.0, 1.22, 12.75], [4.51, 5.68, 13.46], [1.5, 5.68, 13.46], [0.0, 3.36, 13.63], [1.5, 1.04, 13.8], [4.51, 1.04, 13.8], [3.0, 5.5, 14.51], [3.0, 3.85, 15.32], [6.01, 7.45, 15.49], [3.0, 6.83, 15.81], [0.0, 2.17, 16.13], [3.0, 1.55, 16.44], [6.01, 5.15, 16.62], [0.0, 3.49, 17.42], [1.51, 0.05, 18.13], [4.5, 0.05, 18.13], [3.0, 5.64, 18.31], [4.5, 3.31, 18.48], [1.51, 3.31, 18.48], [0.0, 7.78, 19.19], [-0.01, 6.11, 19.94], [3.0, 1.8, 20.21], [5.94, 1.18, 20.5], [2.99, 4.49, 20.84], [5.97, 3.85, 21.1], [2.83, 7.46, 21.45], [2.98, 5.77, 22.19], [4.45, 2.09, 22.96], [1.44, 2.36, 22.83], [0.12, 15.81, 22.96], [1.4, 5.59, 23.13], [4.63, 5.67, 23.01], [2.89, 2.07, 23.95], [2.35, 0.28, 24.47], [5.86, 4.06, 24.65], [2.93, 3.82, 24.73], [5.46, 13.81, 6.62], [3.14, 12.86, 7.2], [5.46, 8.77, 7.59], [5.96, 14.97, 7.96], [1.66, 11.31, 8.79], [4.47, 11.51, 8.92], [3.26, 9.05, 9.07], [4.79, 14.59, 9.37], [1.79, 14.74, 8.43], [0.08, 11.17, 9.77], [5.94, 9.57, 10.67], [3.02, 13.07, 10.82], [0.24, 12.46, 11.09], [2.93, 15.74, 11.42], [6.0, 15.13, 11.78], [3.04, 10.8, 11.98], [3.0, 9.13, 12.75], [4.51, 13.6, 13.46], [1.5, 13.6, 13.46], [0.0, 11.28, 13.63], [1.5, 8.95, 13.8], [4.51, 8.95, 13.8], [3.0, 13.42, 14.51], [3.0, 11.77, 15.32], [6.01, 15.37, 15.49], [3.0, 14.74, 15.81], [0.0, 10.09, 16.13], [3.0, 9.46, 16.44], [6.01, 13.06, 16.62], [0.0, 11.41, 17.42], [1.51, 7.96, 18.13], [4.5, 7.96, 18.13], [3.0, 13.55, 18.31], [4.5, 11.23, 18.48], [1.51, 11.23, 18.48], [0.0, 15.7, 19.19], [5.94, 14.01, 19.9], [2.99, 9.71, 20.16], [5.97, 9.09, 20.51], [3.05, 12.32, 20.82], [-0.02, 11.77, 21.11], [2.71, 15.27, 21.16], [2.95, 13.68, 22.07], [4.66, 10.14, 23.03], [1.66, 10.21, 22.79], [0.15, 7.87, 22.92], [1.39, 13.36, 23.01], [4.55, 13.62, 22.98], [3.06, 10.01, 23.93], [2.77, 8.4, 24.97], [5.86, 12.22, 24.72], [3.11, 11.46, 25.2], [5.51, 12.99, 38.18], [4.03, 11.41, 37.65], [1.61, 11.41, 37.35], [5.32, 11.41, 36.47], [3.52, 12.99, 36.02], [0.53, 12.99, 35.17], [2.24, 11.41, 34.7], [4.61, 11.41, 34.04], [0.96, 11.41, 33.4], [2.68, 12.99, 32.93], [5.68, 12.99, 32.03], [3.96, 11.41, 31.55], [1.6, 11.41, 30.93], [5.23, 11.41, 30.25], [3.54, 13.0, 29.77], [0.49, 12.99, 28.93], [2.27, 11.42, 28.53], [4.62, 11.35, 27.73], [0.99, 11.38, 27.34], [2.61, 12.9, 26.78], [5.51, 0.33, 38.18], [4.03, 14.57, 37.65], [1.61, 14.57, 37.35], [5.32, 14.58, 36.47], [3.52, 0.33, 36.02], [0.53, 0.33, 35.17], [2.24, 14.58, 34.7], [4.61, 14.57, 34.04], [0.96, 14.58, 33.4], [2.68, 0.32, 32.93], [5.68, 0.33, 32.03], [3.96, 14.58, 31.54], [1.6, 14.58, 30.9], [5.24, 14.58, 30.23], [3.54, 0.33, 29.74], [0.49, 0.32, 28.88], [2.29, 14.58, 28.43], [4.6, 14.62, 27.57], [1.01, 14.48, 27.23], [2.37, 0.3, 26.51], [5.51, 3.49, 38.18], [4.03, 1.91, 37.65], [1.61, 1.91, 37.35], [5.32, 1.91, 36.47], [3.52, 3.49, 36.02], [0.53, 3.49, 35.17], [2.24, 1.91, 34.7], [4.61, 1.91, 34.04], [0.96, 1.91, 33.4], [2.68, 3.49, 32.93], [5.68, 3.49, 32.03], [3.96, 1.91, 31.53], [1.6, 1.91, 30.89], [5.24, 1.91, 30.22], [3.54, 3.49, 29.76], [0.5, 3.5, 28.88], [2.29, 1.9, 28.41], [4.59, 1.84, 27.56], [1.0, 1.96, 27.22], [2.64, 3.54, 26.72], [5.51, 6.66, 38.18], [4.03, 5.08, 37.65], [1.61, 5.07, 37.35], [5.32, 5.08, 36.47], [3.52, 6.66, 36.02], [0.53, 6.66, 35.17], [2.24, 5.08, 34.7], [4.61, 5.07, 34.04], [0.96, 5.08, 33.4], [2.68, 6.66, 32.93], [5.68, 6.66, 32.03], [3.96, 5.07, 31.54], [1.6, 5.07, 30.91], [5.23, 5.07, 30.24], [3.53, 6.66, 29.77], [0.49, 6.66, 28.95], [2.29, 5.1, 28.46], [4.61, 5.17, 27.68], [1.03, 5.11, 27.25], [2.42, 6.79, 26.65], [5.51, 9.82, 38.18], [4.03, 8.24, 37.65], [1.61, 8.24, 37.35], [5.32, 8.24, 36.47], [3.52, 9.82, 36.02], [0.53, 9.82, 35.17], [2.24, 8.24, 34.7], [4.61, 8.24, 34.04], [0.96, 8.24, 33.4], [2.68, 9.82, 32.93], [5.68, 9.83, 32.03], [3.96, 8.24, 31.56], [1.6, 8.24, 30.93], [5.23, 8.24, 30.24], [3.53, 9.82, 29.78], [0.5, 9.82, 28.96], [2.28, 8.23, 28.5], [4.63, 8.23, 27.61], [0.96, 8.26, 27.35], [2.49, 9.81, 26.74]], "largest_force_eV_per_A": 0.033}, "run_times": ["structure search with the learned potential PET-MAD and D3 (204 atoms): 510 s on 16 vCPUs (AMD EPYC).", "r²SCAN+rVV10 potentials and edges of a bulk crystal in our DFT code (13 atoms): 6 s on 16 vCPUs (AMD EPYC).", "HSE06 band edges of a bulk crystal in our DFT code (13 atoms): 11 s on 16 vCPUs (AMD EPYC).", "r²SCAN+rVV10 relaxation of a slab in our DFT code, 7 runs (100 to 204 atoms): 158 to 2,064 s each on 16 vCPUs (AMD EPYC, Intel Xeon).", "r²SCAN+rVV10 single point of a slab in our DFT code, 3 runs (204 atoms): 285 to 316 s each on 60 vCPUs (Intel Xeon).", "r²SCAN+rVV10 single point of a slab in our DFT code, 4 runs (100 to 104 atoms): 53 to 98 s each on 16 vCPUs (AMD EPYC, Intel Xeon)."]}